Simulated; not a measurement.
{"material": "amorphous Sr₄₂Si₃₇Al₂₁ oxynitride with 37% N", "family": "silicate, aluminate and oxynitride glasses", "design": {"Al": 21, "Mg": 0, "Sr": 42, "La": 0, "Y": 0, "Sc": 0, "Ta": 0, "Ti": 0, "nitrogen": 37}, "nominal_atomic_percent": {"Sr": 18.71, "Si": 16.48, "Al": 9.36, "O": 34.93, "N": 20.52}, "method": "One small cell of this glass, which a learned potential quenched from the melt. r²SCAN in the DFT code relaxed the atoms without spin, in a cell whose volume the potential had set, and HSE06 was run on the result. A gap lies between a cell's highest filled and lowest empty levels at Γ, so tail and defect states count. The formation energy is from the elements' crystals and O₂ and N₂ molecules, with no correction. The quench is many orders of magnitude faster than any real melt's, and the glass has no hydrogen or pores, so a deposited film may be denser or lighter. This composition may crystallise, unmix or lose nitrogen when it is really melted.", "check_against_measurements": "None of these values has been checked against measurements.", "atoms_in_the_cell": {"Al": 8, "N": 16, "O": 27, "Si": 12, "Sr": 15}, "shows_crystalline_order": false, "formation_energy_ev_per_atom": -2.394, "r2scan_gap_ev": 2.989, "hse06_gap_ev": 3.794, "relaxation": {"converged": true, "steps": 7, "energy_change_ev": -0.124, "largest_force_left_ev_per_angstrom": 0.038}, "structure_from_the_learned_potential": {"cubic_cell_side_angstrom": 10.449, "positions_angstrom": {"Al": [[3.418, 5.93, 7.255], [8.627, 9.792, 7.335], [1.535, 9.891, 8.2], [2.068, 0.305, 2.206], [0.958, 6.783, 7.846], [3.744, 0.42, 10.009], [1.479, 7.744, 2.023], [5.708, 6.411, 5.981]], "N": [[1.595, 7.362, 3.763], [1.635, 8.2, 8.905], [1.976, 0.759, 9.475], [8.438, 8.648, 5.902], [7.043, 10.034, 3.637], [5.334, 5.997, 3.908], [1.801, 6.193, 6.309], [2.479, 5.693, 8.981], [5.571, 8.146, 1.834], [6.478, 5.516, 1.301], [3.721, 10.335, 1.44], [4.548, 4.862, 6.166], [3.102, 7.464, 0.983], [1.243, 1.862, 1.703], [9.555, 6.726, 7.982], [7.575, 7.537, 3.236]], "O": [[10.349, 9.826, 7.583], [3.553, 3.849, 3.515], [0.873, 9.42, 2.071], [5.899, 8.153, 5.416], [8.291, 3.318, 6.086], [9.752, 0.871, 10.395], [4.852, 7.017, 7.521], [7.849, 9.605, 1.054], [8.209, 1.041, 7.062], [0.56, 3.147, 9.853], [9.82, 6.578, 5.249], [0.741, 6.773, 0.659], [3.066, 2.121, 6.066], [4.855, 1.236, 8.894], [5.957, 3.361, 4.41], [4.596, 9.15, 9.82], [5.972, 2.772, 1.214], [8.427, 3.568, 1.965], [2.471, 0.33, 4.1], [2.535, 9.973, 6.663], [0.521, 4.857, 3.904], [9.745, 1.297, 4.768], [7.56, 9.262, 8.623], [4.774, 0.307, 5.427], [0.169, 2.542, 6.897], [7.55, 3.825, 9.853], [7.434, 6.12, 6.377]], "Si": [[9.258, 2.007, 6.164], [3.212, 0.605, 5.606], [0.77, 1.621, 0.032], [7.128, 3.939, 0.992], [4.23, 8.758, 0.926], [2.136, 7.029, 10.033], [6.218, 6.618, 2.562], [4.73, 4.462, 4.481], [7.277, 8.647, 4.638], [8.824, 7.035, 6.49], [7.058, 8.98, 2.294], [0.965, 6.184, 4.789]], "Sr": [[9.776, 8.836, 10.107], [5.245, 1.423, 3.153], [2.252, 3.05, 8.126], [8.207, 4.754, 4.208], [9.268, 4.162, 8.269], [7.2, 1.066, 9.874], [4.091, 4.562, 1.276], [0.396, 9.345, 4.99], [5.242, 9.456, 7.474], [6.61, 7.005, 9.385], [9.115, 1.049, 2.394], [0.199, 4.418, 1.432], [5.86, 2.546, 6.659], [1.449, 2.786, 4.415], [3.891, 8.296, 4.072]]}}, "structure_relaxed_by_dft": {"cubic_cell_side_angstrom": 10.449, "positions_angstrom": {"Al": [[3.403, 5.921, 7.266], [8.625, 9.779, 7.349], [1.53, 9.888, 8.203], [2.062, 0.301, 2.198], [0.945, 6.804, 7.866], [3.753, 0.422, 9.993], [1.465, 7.724, 2.044], [5.701, 6.407, 5.997]], "N": [[1.562, 7.353, 3.792], [1.63, 8.202, 8.929], [1.972, 0.759, 9.482], [8.45, 8.629, 5.914], [7.116, 10.047, 3.652], [5.371, 5.983, 3.889], [1.764, 6.169, 6.332], [2.509, 5.684, 9.012], [5.584, 8.178, 1.859], [6.498, 5.571, 1.242], [3.724, 10.354, 1.436], [4.524, 4.868, 6.145], [3.097, 7.499, 1.008], [1.212, 1.854, 1.714], [9.548, 6.755, 8.019], [7.594, 7.541, 3.236]], "O": [[10.347, 9.821, 7.582], [3.579, 3.85, 3.479], [0.884, 9.411, 2.038], [5.902, 8.144, 5.409], [8.309, 3.312, 6.099], [9.744, 0.886, 10.409], [4.846, 7.009, 7.529], [7.837, 9.637, 1.057], [8.211, 1.029, 7.07], [0.578, 3.149, 9.857], [9.776, 6.513, 5.28], [0.764, 6.748, 0.662], [3.09, 2.108, 6.033], [4.855, 1.265, 8.884], [5.956, 3.348, 4.422], [4.613, 9.165, 9.823], [5.94, 2.85, 1.19], [8.404, 3.589, 1.95], [2.43, 0.32, 4.096], [2.514, 9.974, 6.649], [0.491, 4.83, 3.915], [9.742, 1.297, 4.769], [7.546, 9.264, 8.627], [4.741, 0.223, 5.376], [0.176, 2.515, 6.902], [7.575, 3.861, 9.83], [7.414, 6.115, 6.439]], "Si": [[9.267, 1.996, 6.171], [3.193, 0.586, 5.583], [0.766, 1.622, 0.03], [7.128, 3.975, 0.957], [4.249, 8.77, 0.929], [2.16, 7.031, 10.047], [6.239, 6.631, 2.55], [4.739, 4.461, 4.464], [7.289, 8.651, 4.654], [8.813, 7.014, 6.523], [7.086, 8.989, 2.313], [0.922, 6.164, 4.799]], "Sr": [[9.795, 8.854, 10.14], [5.262, 1.435, 3.134], [2.247, 2.99, 8.097], [8.175, 4.747, 4.224], [9.331, 4.17, 8.257], [7.225, 1.078, 9.833], [4.063, 4.609, 1.264], [0.354, 9.35, 4.983], [5.204, 9.445, 7.473], [6.658, 6.992, 9.355], [9.125, 1.04, 2.403], [0.19, 4.411, 1.432], [5.873, 2.566, 6.67], [1.474, 2.783, 4.376], [3.886, 8.281, 4.054]]}}, "run_times": ["a learned potential's quench at 7 K/ps in LAMMPS, 4 melts to a run, 4 runs (399 to 402 atoms): 4,358 to 4,685 s each on 4 vCPUs (AMD EPYC).", "a learned potential's quench of 6 small cells in LAMMPS (81 atoms): 275 s on 4 vCPUs (AMD EPYC).", "r²SCAN relaxation, 6 runs (78 to 81 atoms): 32 to 130 s each on 16 vCPUs (AMD EPYC).", "r²SCAN single point, 6 runs (78 to 81 atoms): 7 to 10 s each on 16 vCPUs (AMD EPYC, Intel Xeon).", "HSE06 single point, 6 runs (78 to 81 atoms): 16 to 53 s each on 16 vCPUs (AMD EPYC, Intel Xeon)."]}